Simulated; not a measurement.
{"formula": "GeB2O3F2", "space_group": "P31m", "property": "orbital make-up of the electronic states", "method": {"name": "r²SCAN+rVV10, with Löwdin's projections of the states", "program": "our DFT code", "known_error": "In our tests on 61 crystals, our DFT code and VASP agreed within 0.05 eV on a centre and 1 point on a share nine times in ten, but another choice of orbitals often changes a share by 10 to 60% of itself, and typically moves a centre by 0.1 eV, or by 0.3 for an early metal's d and 0.7 for a metal's p."}, "notes": ["Our DFT code projects the states on free atoms' orbitals, made orthogonal by Löwdin's method, and our own script averages over energy, so counts and shares are approximate.", "A shell's centre is the mean energy of the middle 80% of its filled states, over all its element's atoms, and its marks are the means around their 10% and 90% points. Its count includes its share of the bonds, so a formally empty shell has one too.", "What a shell has below the lowest energy that is counted, as in the 2s bands of N, O and F, is left out, so its count can be short.", "Energies are from the valence-band top, and states are counted down to −12 eV, or −17 for Ge 4s. A shell may have gaps between its marks, so its centre is a mean and needn't be a level. Weight in a distant band can pull a mark far out, and the centre too.", "The shares of the highest filled and the lowest empty state are means over any states that are degenerate with them. Those within 0.3 eV can differ, since a flatter band nearby can outweigh that state.", "The rest of the states lies in shells that aren't named, such as most elements' outer s, or in no orbital, as between the atoms.", "The remaining notes are on the crystal's structure and ground state.", "The gap in r²SCAN+rVV10 is typically 20 to 30% too narrow, by our tests."], "values": {"filled_shells": {"Ge 4s": {"electrons_per_atom": 1.8, "centre_eV": -3.97, "lower_mark_eV": -8.8, "upper_mark_eV": -0.2}, "Ge 4p": {"electrons_per_atom": 1.1, "centre_eV": -3.42, "lower_mark_eV": -7.3, "upper_mark_eV": -0.3}, "B 2p": {"electrons_per_atom": 1.0, "centre_eV": -6.52, "lower_mark_eV": -8.7, "upper_mark_eV": -3.7}, "O 2p": {"electrons_per_atom": 4.9, "centre_eV": -4.42, "lower_mark_eV": -8.7, "upper_mark_eV": -1.5}, "F 2p": {"electrons_per_atom": 5.5, "centre_eV": -4.22, "lower_mark_eV": -7.0, "upper_mark_eV": -2.2}}, "shares_within_0.3_eV_of_the_valence_band_top_percent": {"Ge 4s": 37, "O 2p": 30, "F 2p": 15, "Ge 4p": 13, "B 2p": 2, "the rest": 3}, "shares_within_0.3_eV_of_the_conduction_band_bottom_percent": {"Ge 4p": 74, "O 2p": 6, "B 2p": 4, "F 2p": 2, "Ge 4s": 1, "the rest": 13}, "shares_of_the_highest_filled_state_percent": {"Ge 4s": 37, "O 2p": 31, "F 2p": 17, "Ge 4p": 11, "B 2p": 2, "the rest": 2}, "shares_of_the_lowest_empty_state_percent": {"Ge 4p": 73, "O 2p": 6, "B 2p": 4, "F 2p": 3, "the rest": 14}}, "structure": {"cell": {"a": 4.413, "c": 4.558}, "sites": [["Ge", "1a", 0, 0, 0], ["B", "2b", "1/3", "2/3", 0.3755], ["O", "3c", 0.3746, 0, 0.2661], ["F", "2b", "1/3", "2/3", 0.6815]], "relaxed_in": "r²SCAN+rVV10", "starting_structure": "a guess, made by putting other elements into another crystal's structure, and relaxing or resizing it with learned potentials"}, "ground_state": {"method": "r²SCAN+rVV10", "program": "our DFT code", "energy_above_hull_meV_per_atom": 0, "magnetic_order": "none"}, "run_times": {"this_property": ["Our DFT code, r²SCAN+rVV10 single point with density of states (8 atoms, 294 k-points, 2,700-point k-mesh for the density of states): 10 s on 16 vCPUs (AMD EPYC)."]}}